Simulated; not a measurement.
{"formula": "Y4Pd3Sn", "space_group": "Pmm2", "property": "Bader charges", "method": {"name": "r²SCAN, with Bader's analysis of the density", "program": "our DFT code", "known_error": "In our tests on over 100 crystals, our DFT code's and VASP's mean charges of an element differed by 0.01 e in the median, and by about 0.3 e at most, in perchlorates, where our DFT code's match a calculation with all the electrons."}, "notes": ["Sites are numbered by element in the order of the structure's list, and are given only where an element's atoms differ by 0.05 e or more.", "A Bader charge is not an oxidation state: in a salt it's usually smaller, and in an alloy it also counts how the atoms share the space.", "Our own script averages the atoms' charges, and gives any maximum of the density on a bond between two like atoms of a non-metal or metalloid to those atoms.", "Electrons between the atoms, as in an electride, count as an atom's unless the density has a maximum there.", "The values leave out spin–orbit coupling."], "values": {"mean_charges_e": {"Y": 1.64, "Pd": -1.69, "Sn": -1.51}, "charges_of_unlike_sites_e": {"Y1": 1.59, "Y2": 1.66, "Y3": 1.66, "Y4": 1.66}, "mean_basin_volumes_Å3": {"Y": 16.8, "Pd": 29.7, "Sn": 33.6}}, "structure": {"cell": {"a": 3.907, "b": 4.526, "c": 10.744}, "sites": [["Y", "1a", 0, 0, 0], ["Y", "1b", 0, 0.5, 0.2985], ["Y", "1c", 0.5, 0, 0.51], ["Y", "1d", 0.5, 0.5, 0.7719], ["Pd", "1a", 0, 0, 0.7265], ["Pd", "1b", 0, 0.5, 0.5637], ["Pd", "1c", 0.5, 0, 0.2335], ["Sn", "1d", 0.5, 0.5, 0.0663]], "relaxed_in": "r²SCAN", "starting_structure": "a guess, made by putting other elements into a known structure and scaling its cell"}, "ground_state": {"method": "r²SCAN", "program": "our DFT code", "energy_above_hull_meV_per_atom": 47, "magnetic_order": "none"}, "run_times": {"this_property": ["Our DFT code, r²SCAN single point with Bader charges (8 atoms, 480 k-points): 46 s on 4 vCPUs (Intel Xeon)."]}}